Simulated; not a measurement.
{"material": "Im-3 IrP₃(100) on P4/nmm SrTiN₂(001)", "family": "junctions of semiconductors and insulators", "design": {"substrate": "SrTiN2", "film": "IrP3", "fit": 1}, "method": "One abrupt interface between two stoichiometric slabs in vacuum, at 0 K, with the film strained to the substrate. Each crystal was relaxed beforehand in r²SCAN+rVV10 in VASP. The learned potential PET-MAD ranked its faces and endings, and with D3 chose the arrangement, and but for a ferromagnet set the film's thinning and inner displacements and each slab's far face, which DFT holds as they are. r²SCAN+rVV10 in our DFT code (PAW, 480 eV, dipole correction) relaxed up to 6 Å on each side of the interface, and the same atoms of each slab alone, for up to three pairs of endings. The values are those of the pair with the highest work of separation less what its two cuts cost in the potential. Band edges are those of the unstrained bulk crystals in HSE06, plus any spin–orbit shift from r²SCAN in VASP, lined up by the atoms' potentials in each slab's middle, and followed to the interface along any field there.", "check_against_measurements": {"summary": "The valence offsets were compared with published measurements on 103 pairs, whatever face was measured, and the conduction offsets on 40, many of them derived from measured gaps. They were 0.91 and 0.93 eV off (root mean square). Half of the valence offsets were within 0.38 eV, but 19 missed by over 1 eV, and the worst by 3.9 eV. Sorted afterwards, those with a face that is said to be made neutral by a partly filled plane, or with a warning of a field, did no better than predicting no change, and those with a gap of over 6 eV were about 1.2 eV off. The work and the dipole are unchecked. About a fifth of the library was added after this comparison: most of its magnets, ordered alloys and semimetals, every crystal of over 24 atoms, and those with Pr, Nd or a noble gas.", "properties": {"valence offset": {"bar": "missed, with a mean error in a change of 0.92 eV, against a bar of 0.35 and 1.76 for predicting no change", "least_change_taken_as_resolved": "0.95 eV"}, "conduction offset": {"bar": "missed, with a mean error in a change of 0.70 eV, against a bar of 0.35 and 1.42 for predicting no change", "least_change_taken_as_resolved": "0.95 eV"}}}, "known_limit": "An outer plane is only partly filled on IrP₃(100) (which keeps P₂ of a plane of P₄). Such a face's bare levels may be far from a real surface's, and so may the line-up where the crystals hardly bond. The comparison with measurements didn't count these among its partly filled polar planes.", "warnings": ["Nothing tests whether the two crystals would react, or whether this interface could be grown. Other faces, endings or oxygen contents can give very different values."], "caution": "Some of these results are doubtful; see the notes after them.", "substrate": {"formula": "SrTiN2", "space_group": "P4/nmm", "lattice_lengths_A": [3.877, 3.877, 7.692], "face": "(001)", "cells_in_the_ending": 1, "outer_planes_before_relaxing": "SrN, Ti at 1.9 Å, N₂ at 2.6 Å", "hse06_gap_eV": 1.92, "spin_orbit_coupling_included": true, "bare_ionisation_energy_eV": 3.2, "bare_electron_affinity_eV": 1.28}, "film": {"formula": "IrP3", "space_group": "Im-3", "lattice_lengths_A": [8.019, 8.019, 8.019], "face": "(100)", "cells_in_the_ending": 1, "outer_planes_before_relaxing": "P₂, P₄ at 1.1 Å, Ir₄ at 2.0 Å, P₄ at 2.9 Å", "hse06_gap_eV": 0.7, "spin_orbit_coupling_included": true, "bare_ionisation_energy_eV": 5.02, "bare_electron_affinity_eV": 4.33}, "fit": "1 cell of IrP₃(100) on 4 of SrTiN₂(001), with [010] along [100], in 60.1 Å² and 192 atoms; the film is strained by −3.3% and −3.3% in the plane and +2.0% along its normal", "values": {"valence_offset_eV": 1.02, "conduction_offset_eV": -0.2, "work_of_separation_J_per_m2": 1.29, "shortest_distance_across_A": 1.69, "interface_dipole_eV": 2.85, "alignment": "straddling (type I), with the lower conduction edge in IrP₃ and the higher valence edge in IrP₃"}, "standard_errors": {}, "definitions": {"valence_offset_eV": "The film's valence edge less the substrate's.", "conduction_offset_eV": "The film's conduction edge less the substrate's.", "work_of_separation_J_per_m2": "The energy to part the interface into two relaxed slabs, with the film still strained.", "shortest_distance_across_A": "The shortest distance between an atom of the substrate and one of the film.", "interface_dipole_eV": "How far joining raises the film's levels against the substrate's, from where a common vacuum level puts them."}, "search": ["the learned potential PET-MAD, with D3's dispersion, relaxed 32 placings, and has a work of separation of 1.39 J/m² for this one", "SrTiN₂ ends, before relaxing and in one cell of its face, in SrN, Ti at 1.9 Å, N₂ at 2.6 Å", "IrP₃ ends, before relaxing and in one cell of its face, in P₂, P₄ at 1.1 Å, Ir₄ at 2.0 Å, P₄ at 2.9 Å"], "other_endings": [], "bonding": "shortest distance across 1.69 Å (P–N, the film's atom first); contacts within 1.17 times their covalent radii and 0.7 Å of both atoms' shortest: P–N 1.7 per nm² at 1.69 Å, P–Sr 10.0 per nm² at 2.94–3.31 Å, Ir–Sr 6.7 per nm² at 3.60–3.63 Å", "structure": {"cell_A": [[7.754, 0.0, 0.0], [0.0, 7.754, 0.0], [0.0, 0.0, 60.48]], "symbols": "Sr N Ti N N Ti N Sr Sr N Ti N N Ti N Sr Sr N Ti N N Ti N Sr Sr N Ti N N Ti N Sr Sr N Ti N N Ti N Sr Sr N Ti N N Ti N Sr Sr N Ti N N Ti N Sr Sr N Ti N N Ti N Sr Sr N Ti N N Ti N Sr Sr N Ti N N Ti N Sr Sr N Ti N N Ti N Sr Sr N Ti N N Ti N Sr P P P P P P Ir Ir Ir Ir P P P P P P P P P P P P Ir Ir Ir Ir P P P P P P P P P P P P Ir Ir Ir Ir P P P P P P P P P P P P Ir Ir Ir Ir P P P P P P P P P P P P Ir Ir Ir Ir P P P P P P P P P P P P Ir Ir Ir Ir P P P P P P", "substrate_atoms": 96, "positions_from_the_learned_potential_A": [[0.01, 1.94, 7.2], [1.94, 0.0, 7.36], [1.94, 0.0, 9.18], [7.75, 0.0, 9.84], [1.93, 1.94, 9.84], [7.75, 1.94, 10.49], [0.0, 1.94, 12.32], [1.94, 0.0, 12.43], [0.0, 1.94, 14.92], [1.94, 0.0, 15.02], [1.94, 0.0, 16.85], [0.0, 0.0, 17.52], [1.94, 1.94, 17.52], [0.0, 1.94, 18.19], [0.0, 1.94, 20.01], [1.94, 0.0, 20.12], [0.0, 1.94, 22.61], [1.94, 0.0, 22.72], [1.95, 7.75, 24.56], [7.75, 7.74, 25.1], [1.96, 1.94, 25.09], [7.75, 1.94, 25.74], [0.03, 1.94, 27.5], [1.8, 0.16, 28.05], [0.01, 5.82, 7.2], [1.94, 3.88, 7.36], [1.94, 3.88, 9.18], [7.75, 3.88, 9.84], [1.93, 5.82, 9.84], [7.75, 5.82, 10.49], [0.0, 5.82, 12.32], [1.94, 3.88, 12.43], [0.0, 5.82, 14.92], [1.94, 3.88, 15.02], [1.94, 3.88, 16.85], [0.0, 3.88, 17.52], [1.94, 5.82, 17.52], [0.0, 5.82, 18.19], [0.0, 5.82, 20.01], [1.94, 3.88, 20.12], [0.0, 5.82, 22.61], [1.94, 3.88, 22.72], [1.95, 3.89, 24.56], [7.75, 3.9, 25.09], [2.0, 5.82, 25.32], [7.73, 5.82, 25.85], [7.62, 5.81, 27.6], [1.77, 3.77, 28.05], [3.88, 1.94, 7.2], [5.82, 0.0, 7.36], [5.82, 0.0, 9.18], [3.87, 0.0, 9.84], [5.81, 1.94, 9.84], [3.88, 1.94, 10.49], [3.88, 1.94, 12.32], [5.82, 0.0, 12.43], [3.88, 1.94, 14.92], [5.82, 0.0, 15.02], [5.82, 0.0, 16.85], [3.88, 0.0, 17.52], [5.82, 1.94, 17.52], [3.88, 1.94, 18.19], [3.88, 1.94, 20.01], [5.82, 0.0, 20.12], [3.88, 1.94, 22.61], [5.82, 0.0, 22.72], [5.81, 7.75, 24.54], [3.88, 7.71, 25.28], [5.78, 1.94, 25.13], [3.87, 1.95, 25.87], [3.88, 1.94, 27.63], [5.86, 0.08, 27.96], [3.88, 5.82, 7.2], [5.82, 3.88, 7.36], [5.82, 3.88, 9.18], [3.87, 3.88, 9.84], [5.81, 5.82, 9.84], [3.88, 5.82, 10.49], [3.88, 5.82, 12.32], [5.82, 3.88, 12.43], [3.88, 5.82, 14.92], [5.82, 3.88, 15.02], [5.82, 3.88, 16.85], [3.88, 3.88, 17.52], [5.82, 5.82, 17.52], [3.88, 5.82, 18.19], [3.88, 5.82, 20.01], [5.82, 3.88, 20.12], [3.88, 5.82, 22.61], [5.82, 3.88, 22.72], [5.81, 3.89, 24.54], [3.88, 3.94, 25.28], [5.75, 5.82, 25.2], [3.89, 5.83, 25.99], [4.04, 5.83, 28.0], [5.83, 3.8, 27.96], [2.0, 5.85, 53.28], [4.24, 5.86, 53.28], [7.0, 3.03, 52.68], [7.0, 0.92, 52.67], [4.13, 1.98, 52.48], [2.12, 1.97, 52.48], [5.06, 3.97, 51.84], [1.19, 7.73, 51.84], [5.06, 7.74, 51.84], [1.19, 3.97, 51.84], [5.93, 5.85, 50.92], [0.31, 5.85, 50.92], [3.12, 4.75, 50.91], [3.12, 6.95, 50.91], [5.84, 3.07, 49.86], [0.4, 0.88, 49.85], [5.84, 0.88, 49.85], [0.41, 3.07, 49.86], [3.12, 6.99, 48.71], [3.13, 4.71, 48.71], [0.33, 5.85, 48.65], [5.92, 5.85, 48.65], [1.19, 0.03, 47.79], [5.06, 3.91, 47.79], [1.19, 3.91, 47.79], [5.06, 0.03, 47.79], [2.04, 1.97, 46.89], [4.21, 1.97, 46.89], [7.0, 0.83, 46.84], [7.01, 3.12, 46.84], [1.98, 6.95, 45.74], [4.27, 4.74, 45.74], [1.96, 4.77, 45.74], [4.29, 6.93, 45.74], [7.01, 3.11, 44.64], [7.0, 0.83, 44.64], [4.21, 1.97, 44.59], [2.04, 1.97, 44.59], [5.06, 3.91, 43.7], [1.19, 0.04, 43.7], [5.06, 0.03, 43.7], [1.19, 3.91, 43.7], [5.92, 5.85, 42.8], [0.33, 5.85, 42.8], [3.12, 4.71, 42.75], [3.13, 7.0, 42.75], [5.85, 3.08, 41.65], [0.4, 0.87, 41.65], [5.84, 0.89, 41.65], [0.41, 3.06, 41.65], [3.13, 6.99, 40.54], [3.12, 4.71, 40.55], [0.33, 5.85, 40.5], [5.92, 5.85, 40.5], [1.19, 0.03, 39.6], [5.06, 3.91, 39.6], [1.19, 3.91, 39.61], [5.06, 0.03, 39.6], [2.04, 1.97, 38.71], [4.21, 1.97, 38.71], [7.0, 0.83, 38.66], [7.01, 3.12, 38.66], [1.98, 6.95, 37.56], [4.27, 4.74, 37.56], [1.96, 4.77, 37.56], [4.29, 6.93, 37.56], [7.01, 3.11, 36.45], [7.0, 0.83, 36.46], [4.21, 1.97, 36.41], [2.04, 1.97, 36.41], [5.06, 3.91, 35.51], [1.19, 0.04, 35.51], [5.06, 0.03, 35.51], [1.19, 3.91, 35.51], [5.91, 5.85, 34.64], [0.32, 5.85, 34.69], [3.13, 4.71, 34.6], [3.13, 6.99, 34.6], [5.83, 3.07, 33.41], [0.39, 0.88, 33.46], [5.83, 0.87, 33.42], [0.4, 3.06, 33.46], [3.14, 6.97, 32.41], [3.14, 4.73, 32.41], [0.3, 5.85, 32.44], [5.93, 5.85, 32.36], [1.19, 7.71, 31.52], [5.06, 3.95, 31.43], [1.19, 3.98, 31.53], [5.06, 7.75, 31.44], [2.08, 1.97, 30.72], [4.13, 1.97, 30.79], [7.04, 0.9, 30.58], [7.04, 3.06, 30.57], [4.09, 5.84, 29.71], [1.88, 5.84, 30.12]], "relaxed_positions_A": [[0.01, 1.94, 7.2], [1.94, 0.0, 7.36], [1.94, 0.0, 9.18], [7.75, 0.0, 9.84], [1.93, 1.94, 9.84], [7.75, 1.94, 10.49], [0.0, 1.94, 12.32], [1.94, 0.0, 12.43], [0.0, 1.94, 14.92], [1.94, 0.0, 15.02], [1.94, 0.0, 16.85], [0.0, 0.0, 17.52], [1.94, 1.94, 17.52], [0.0, 1.94, 18.19], [0.0, 1.94, 20.01], [1.94, 0.0, 20.12], [0.0, 1.94, 22.61], [1.94, 0.0, 22.72], [1.96, 7.75, 24.54], [7.76, 7.74, 25.12], [1.97, 1.94, 25.11], [7.77, 1.94, 25.76], [0.05, 1.94, 27.54], [1.83, 0.15, 27.96], [0.01, 5.82, 7.2], [1.94, 3.88, 7.36], [1.94, 3.88, 9.18], [7.75, 3.88, 9.84], [1.93, 5.82, 9.84], [7.75, 5.82, 10.49], [0.0, 5.82, 12.32], [1.94, 3.88, 12.43], [0.0, 5.82, 14.92], [1.94, 3.88, 15.02], [1.94, 3.88, 16.85], [0.0, 3.88, 17.52], [1.94, 5.82, 17.52], [0.0, 5.82, 18.19], [0.0, 5.82, 20.01], [1.94, 3.88, 20.12], [0.0, 5.82, 22.61], [1.94, 3.88, 22.72], [1.96, 3.89, 24.54], [7.76, 3.89, 25.12], [2.0, 5.82, 25.3], [7.76, 5.82, 25.85], [7.67, 5.82, 27.62], [1.83, 3.74, 27.96], [3.88, 1.94, 7.2], [5.82, 0.0, 7.36], [5.82, 0.0, 9.18], [3.87, 0.0, 9.84], [5.81, 1.94, 9.84], [3.88, 1.94, 10.49], [3.88, 1.94, 12.32], [5.82, 0.0, 12.43], [3.88, 1.94, 14.92], [5.82, 0.0, 15.02], [5.82, 0.0, 16.85], [3.88, 0.0, 17.52], [5.82, 1.94, 17.52], [3.88, 1.94, 18.19], [3.88, 1.94, 20.01], [5.82, 0.0, 20.12], [3.88, 1.94, 22.61], [5.82, 0.0, 22.72], [5.82, 7.75, 24.54], [3.89, 7.71, 25.27], [5.81, 1.94, 25.14], [3.89, 1.94, 25.86], [3.92, 1.94, 27.63], [5.88, 0.07, 27.87], [3.88, 5.82, 7.2], [5.82, 3.88, 7.36], [5.82, 3.88, 9.18], [3.87, 3.88, 9.84], [5.81, 5.82, 9.84], [3.88, 5.82, 10.49], [3.88, 5.82, 12.32], [5.82, 3.88, 12.43], [3.88, 5.82, 14.92], [5.82, 3.88, 15.02], [5.82, 3.88, 16.85], [3.88, 3.88, 17.52], [5.82, 5.82, 17.52], [3.88, 5.82, 18.19], [3.88, 5.82, 20.01], [5.82, 3.88, 20.12], [3.88, 5.82, 22.61], [5.82, 3.88, 22.72], [5.82, 3.89, 24.54], [3.89, 3.93, 25.27], [5.78, 5.82, 25.23], [3.9, 5.82, 25.96], [4.04, 5.82, 27.99], [5.87, 3.81, 27.87], [1.84, 5.83, 53.27], [4.08, 5.84, 53.27], [6.84, 3.01, 52.68], [6.84, 0.9, 52.67], [3.97, 1.96, 52.47], [1.96, 1.95, 52.47], [4.9, 3.95, 51.84], [1.03, 7.71, 51.83], [4.9, 7.71, 51.83], [1.03, 3.95, 51.84], [5.78, 5.83, 50.91], [0.15, 5.83, 50.91], [2.97, 4.73, 50.91], [2.96, 6.93, 50.91], [5.68, 3.05, 49.85], [0.24, 0.86, 49.85], [5.68, 0.86, 49.85], [0.25, 3.05, 49.85], [2.97, 6.97, 48.71], [2.97, 4.69, 48.71], [0.17, 5.83, 48.64], [5.76, 5.83, 48.64], [1.03, 0.01, 47.78], [4.9, 3.89, 47.78], [1.03, 3.89, 47.78], [4.9, 0.01, 47.78], [1.88, 1.95, 46.89], [4.05, 1.95, 46.89], [6.84, 0.81, 46.84], [6.85, 3.1, 46.84], [1.82, 6.93, 45.74], [4.11, 4.72, 45.74], [1.8, 4.75, 45.74], [4.13, 6.91, 45.74], [6.85, 3.09, 44.63], [6.84, 0.81, 44.63], [4.05, 1.95, 44.59], [1.88, 1.95, 44.59], [4.9, 3.89, 43.69], [1.03, 0.01, 43.69], [4.9, 0.01, 43.69], [1.03, 3.89, 43.69], [5.76, 5.83, 42.8], [0.17, 5.83, 42.8], [2.96, 4.69, 42.75], [2.97, 6.97, 42.75], [5.7, 3.06, 41.65], [0.24, 0.85, 41.64], [5.68, 0.87, 41.65], [0.25, 3.04, 41.65], [2.97, 6.97, 40.54], [2.96, 4.69, 40.54], [0.17, 5.83, 40.49], [5.76, 5.83, 40.5], [1.03, 0.01, 39.6], [4.9, 3.89, 39.6], [1.03, 3.89, 39.6], [4.9, 0.01, 39.6], [1.88, 1.95, 38.7], [4.05, 1.95, 38.71], [6.84, 0.81, 38.66], [6.85, 3.1, 38.66], [1.82, 6.93, 37.55], [4.11, 4.72, 37.55], [1.8, 4.75, 37.55], [4.13, 6.91, 37.55], [6.85, 3.09, 36.45], [6.84, 0.81, 36.45], [4.05, 1.95, 36.4], [1.88, 1.95, 36.41], [4.9, 3.89, 35.51], [1.03, 0.01, 35.51], [4.9, 0.01, 35.51], [1.03, 3.89, 35.51], [5.75, 5.83, 34.63], [0.17, 5.83, 34.66], [2.97, 4.69, 34.58], [2.97, 6.97, 34.58], [5.68, 3.05, 33.42], [0.23, 0.86, 33.46], [5.68, 0.85, 33.42], [0.23, 3.05, 33.46], [3.0, 6.95, 32.37], [3.0, 4.71, 32.37], [0.16, 5.83, 32.4], [5.77, 5.83, 32.33], [1.05, 7.69, 31.46], [4.91, 3.94, 31.37], [1.05, 3.96, 31.47], [4.91, 7.71, 31.37], [1.96, 1.95, 30.72], [3.98, 1.95, 30.7], [6.89, 0.9, 30.6], [6.89, 3.01, 30.6], [4.02, 5.82, 29.69], [1.74, 5.83, 30.04]], "largest_force_eV_per_A": 0.072}, "notes_on_the_results": {"warnings": ["The slab of IrP₃ carries a field, by which its levels are put 0.14 eV lower at the interface than in its middle. The values are less sure for that.", "Alone, the slab of IrP₃ has states deep in its gap, as a face that isn't fully reconstructed does. Its bare levels, the dipole and the work may therefore be far from a real surface's.", "The joined cell has next to no gap in r²SCAN, so the offsets depend on how the states there are filled.", "The interface has rearranged, moving an atom of P in IrP₃ by 1.3 Å. The work includes that, and another search could end elsewhere."]}, "run_times": ["structure search with the learned potential PET-MAD and D3 (192 atoms): 379 s on 16 vCPUs (AMD EPYC).", "r²SCAN+rVV10 potentials and edges of a bulk crystal in our DFT code, 2 runs (8 to 16 atoms): 5 to 14 s each on 16 vCPUs (AMD EPYC).", "HSE06 band edges of a bulk crystal in our DFT code, 2 runs (8 to 16 atoms): 4 to 12 s each on 16 vCPUs (AMD EPYC).", "r²SCAN+rVV10 relaxation of a slab in our DFT code, 3 runs (96 to 192 atoms): 52 to 780 s each on 16 vCPUs (AMD EPYC).", "r²SCAN+rVV10 single point of a slab in our DFT code (192 atoms): 265 s on 60 vCPUs (AMD EPYC).", "r²SCAN+rVV10 single point of a slab in our DFT code, 2 runs (96 atoms): 75 to 96 s each on 16 vCPUs (AMD EPYC)."]}